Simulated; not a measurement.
{"material": "I-42m Zr₃GeO₈(101) on P6₃mc BeO(11-20)", "family": "junctions of semiconductors and insulators", "design": {"substrate": "BeO", "film": "Zr3GeO8", "fit": 1}, "method": "One abrupt interface between two stoichiometric slabs in vacuum, at 0 K, with the film strained to the substrate. The bulk runs that line the slabs up are on that build too, but HSE06's edges are from an earlier one, and keep the places that they have there against the middle of r²SCAN+rVV10's gap. Indices are on the axes of each space group's standard setting. Each crystal was relaxed beforehand in r²SCAN+rVV10 in VASP. The learned potential PET-MAD ranked its faces and endings, and with D3 chose the arrangement, and but for magnetic metals and some other magnets set the film's thinning and inner displacements and each slab's far face, which DFT at first holds as they are. On earlier builds of our DFT code (PAW, 480 eV, dipole correction), r²SCAN+rVV10 first relaxed up to 6 Å on each side of the interface, and the same atoms of each slab alone, for up to three pairs of endings. The reported pair is the one that then had the highest work of separation less the cost of its two cuts, which is the potential's. Our DFT code's own optimiser moved every atom of the film, in the joined cell and alone, and the substrate's outer layers in the joined cell. The bare substrate stayed as it was. Band edges are those of the unstrained bulk crystals in HSE06, plus any spin–orbit shift, lined up by the atoms' potentials in each slab's middle, and followed to the interface along any field there. The spin–orbit shifts of Zr₃GeO₈ are from r²SCAN in VASP.", "check_against_measurements": {"summary": "The valence offsets were compared with published measurements on 103 pairs, whatever face was measured, and the conduction offsets on 40, many of them derived from measured gaps. They were 0.91 and 0.93 eV off (root mean square). Half of the valence offsets were within 0.38 eV, but 19 missed by over 1 eV, and the worst by 3.9 eV. Sorted afterwards, those with a face that is said to be made neutral by a partly filled plane, or with a warning of a field, did no better than predicting no change, and those with a gap of over 6 eV were about 1.2 eV off. The work and the dipole are unchecked. About a fifth of the library was added after this comparison: most of its magnets, ordered alloys and semimetals, every crystal of over 24 atoms, and those with Pr, Nd or a noble gas.", "properties": {"valence offset": {"bar": "missed, with a mean error in a change of 0.92 eV, against a bar of 0.35 and 1.76 for predicting no change", "least_change_taken_as_resolved": "0.95 eV"}, "conduction offset": {"bar": "missed, with a mean error in a change of 0.70 eV, against a bar of 0.35 and 1.42 for predicting no change", "least_change_taken_as_resolved": "0.95 eV"}}}, "known_limit": "Our DFT code often warns that a k-mesh, which is shifted off Γ, lacks the crystal's symmetry. For 107 bulk crystals with that warning, the HSE06 gaps were within 0.1 eV of VASP's. Its effect on the slabs is untested.", "warnings": ["Nothing tests how far the two crystals would react in time, or whether this interface could be grown. Other faces, endings or oxygen contents can give very different values."], "caution": "Some of these results are doubtful; see the notes after them.", "substrate": {"formula": "BeO", "space_group": "P6_3mc", "lattice_lengths_A": [2.689, 2.689, 4.366], "face": "(11-20)", "cells_in_the_ending": 1, "outer_planes_before_relaxing": "Be₂O₂, Be₂O₂ at 1.3 Å, Be₂O₂ at 2.7 Å", "on_the_relaxed_bare_face": "each element's outermost atom lies at a depth of 0.0 Å for O and 0.2 Å for Be", "hse06_gap_eV": 9.59, "r2scan_rvv10_gap_without_spin_orbit_coupling_eV": 8.52, "spin_orbit_coupling_included": false, "bare_ionisation_energy_eV": 8.53, "bare_electron_affinity_eV": -1.07}, "film": {"formula": "Zr3GeO8", "space_group": "I-42m", "lattice_lengths_A": [5.009, 5.009, 10.454], "face": "(101)", "cells_in_the_ending": 1, "outer_planes_before_relaxing": "ZrO, O₂ at 0.8 Å, Ge at 1.4 Å, O₂ at 2.0 Å", "on_the_relaxed_bare_face": "each element's outermost atom lies at a depth of 0.0 Å for O, 0.5 Å for Zr and 1.1 Å for Ge", "note": "The lattice lengths are the unstrained crystal's, and the bare levels the strained film's.", "hse06_gap_eV": 5.72, "r2scan_rvv10_gap_without_spin_orbit_coupling_eV": 4.57, "spin_orbit_coupling_included": true, "bare_ionisation_energy_eV": 7.42, "bare_electron_affinity_eV": 1.7}, "fit": "2 cells of Zr₃GeO₈(101) on 3 of BeO(11-20), with [1-1-1] along [1-101], in 61.0 Å² and 240 atoms; the film is strained by +4.3% and +0.7% in the plane, and started at −2.2% along its normal", "values": {"valence_offset_eV": 0.06, "conduction_offset_eV": -3.81, "work_of_separation_J_per_m2": 1.34, "shortest_distance_across_A": 1.58, "interface_dipole_eV": -1.05, "alignment": "between types I and II, as the two valence edges are nearly level"}, "standard_errors": {}, "definitions": {"valence_offset_eV": "The film's valence edge less the substrate's.", "conduction_offset_eV": "The film's conduction edge less the substrate's.", "work_of_separation_J_per_m2": "The energy to part the interface into two relaxed slabs, with the film still strained.", "shortest_distance_across_A": "The shortest distance between an atom of the substrate and one of the film.", "interface_dipole_eV": "How far joining raises the film's levels against the substrate's, from where a common vacuum level puts them."}, "search": ["the learned potential PET-MAD, with D3's dispersion, relaxed 48 placings of 3 pairs of endings, and has a work of separation of 1.41 J/m² for this one", "BeO ends, before relaxing and in one cell of its face, in Be₂O₂, Be₂O₂ at 1.3 Å, Be₂O₂ at 2.7 Å", "Zr₃GeO₈ ends, before relaxing and in one cell of its face, in ZrO, O₂ at 0.8 Å, Ge at 1.4 Å, O₂ at 2.0 Å"], "other_endings": ["ranked 0.06 J/m² behind, while the films were nearly rigid, was the pair with Zr₃GeO₈ ending in O, ZrO at 0.6 Å, ZrO at 1.5 Å, O at 1.8 Å (the cut goes through a plane of O₂, and leaves it partly filled, with O)", "ranked 0.30 J/m² behind, while the films were nearly rigid, was the pair with Zr₃GeO₈ ending in ZrO, O at 0.3 Å, ZrO at 1.2 Å, O₂ at 1.8 Å", "only the first pair of endings had its film freed, so the others' values aren't given"], "bonding": "shortest distance across 1.58 Å (O–Be, the film's atom first); contacts within 1.17 times their covalent radii and 0.7 Å of both atoms' shortest: O–Be 6.6 per nm² at 1.58–1.75 Å, Zr–O 4.9 per nm² at 2.08–2.71 Å, Zr–Be 1.6 per nm² at 2.72 Å", "structure": {"cell_A": [[4.366, 4.657, 0.0], [-8.732, 4.657, 0.0], [0.0, 0.0, 48.0]], "symbols": "Be Be O O Be Be O O Be Be O O Be Be O O Be Be O O Be Be O O Be Be O O Be Be O O Be Be O O Be Be O O Be Be O O Be Be O O Be Be O O Be Be O O Be Be O O Be Be O O Be Be O O Be Be O O Be Be O O Be Be O O Be Be O O Be Be O O Be Be O O Be Be O O Be Be O O Be Be O O Be Be O O Be Be O O Be Be O O Be Be O O Be Be O O Be Be O O Be Be O O Be Be O O Be Be O O Be Be O O O Zr O O Zr O O Ge O O Zr O O Zr O O Zr O O Ge O O Zr O O Zr O O Zr O O Ge O O Zr O O Zr O O Zr O O Ge O O Zr O O Zr O O Zr O O Ge O O Zr O O Zr O O Zr O O Ge O O Zr O O Zr O O Zr O O Ge O O Zr O O Zr O O Zr O O Ge O O Zr O", "substrate_atoms": 144, "positions_from_the_learned_potential_A": [[-0.11, 5.27, 7.59], [-6.66, 4.05, 7.59], [-1.61, 5.41, 7.41], [-3.79, 8.56, 7.41], [-4.36, 3.09, 8.67], [-2.18, 6.23, 8.67], [-1.65, 7.77, 8.71], [-3.83, 6.21, 8.71], [-0.0, 5.43, 10.08], [-6.55, 3.89, 10.08], [-1.65, 5.44, 10.06], [-3.83, 8.53, 10.06], [-4.37, 3.1, 11.4], [-2.18, 6.21, 11.4], [-1.65, 7.76, 11.4], [-3.83, 6.21, 11.4], [-0.0, 5.43, 12.75], [-6.55, 3.88, 12.75], [-1.65, 5.43, 12.75], [-3.83, 8.54, 12.75], [-4.37, 3.1, 14.09], [-2.18, 6.21, 14.09], [-1.65, 7.76, 14.09], [-3.83, 6.21, 14.09], [-0.0, 5.43, 15.43], [-6.55, 3.88, 15.43], [-1.65, 5.43, 15.43], [-3.83, 8.54, 15.43], [-4.37, 3.1, 16.78], [-2.18, 6.21, 16.78], [-1.65, 7.76, 16.78], [-3.83, 6.21, 16.78], [-0.01, 5.45, 18.12], [-6.55, 3.87, 18.13], [-1.65, 5.44, 18.12], [-3.83, 8.53, 18.12], [-4.37, 3.11, 19.53], [-2.2, 6.2, 19.48], [-1.65, 7.76, 19.48], [-3.84, 6.19, 19.47], [-0.04, 5.41, 20.8], [-6.56, 3.87, 20.83], [-1.67, 5.43, 20.82], [-3.81, 8.55, 20.79], [-4.35, 2.85, 22.34], [-2.31, 6.15, 22.17], [-1.63, 7.76, 22.18], [-3.87, 6.34, 22.1], [-4.47, 5.27, 7.59], [2.07, 4.05, 7.59], [-5.98, 5.41, 7.41], [0.57, 3.9, 7.41], [-4.36, 7.75, 8.67], [-6.55, 6.23, 8.67], [2.72, 3.11, 8.71], [0.54, 1.55, 8.71], [-4.37, 5.43, 10.08], [2.18, 3.89, 10.08], [-6.02, 5.44, 10.06], [0.53, 3.88, 10.06], [-4.37, 7.76, 11.4], [-6.55, 6.21, 11.4], [2.72, 3.1, 11.4], [0.53, 1.55, 11.4], [-4.37, 5.43, 12.75], [2.18, 3.88, 12.75], [-6.02, 5.43, 12.75], [0.53, 3.88, 12.75], [-4.37, 7.76, 14.09], [-6.55, 6.21, 14.09], [2.72, 3.1, 14.09], [0.53, 1.55, 14.09], [-4.37, 5.43, 15.43], [2.18, 3.88, 15.43], [-6.02, 5.43, 15.43], [0.53, 3.88, 15.43], [-4.37, 7.76, 16.78], [-6.55, 6.21, 16.78], [2.72, 3.1, 16.78], [0.53, 1.55, 16.78], [-4.36, 5.43, 18.14], [2.19, 3.89, 18.1], [-6.01, 5.42, 18.11], [0.54, 3.9, 18.08], [-4.36, 7.74, 19.48], [-6.54, 6.21, 19.41], [2.72, 3.1, 19.41], [0.54, 1.56, 19.43], [-4.36, 5.45, 20.91], [2.21, 3.93, 20.74], [-6.02, 5.43, 20.81], [0.53, 3.88, 20.72], [-4.44, 7.82, 22.22], [-6.64, 6.47, 21.81], [2.7, 3.17, 22.0], [0.6, 1.63, 22.04], [-0.11, 0.61, 7.59], [-2.29, 4.05, 7.59], [2.76, 5.41, 7.41], [-3.79, 3.9, 7.41], [0.0, 3.09, 8.67], [-2.18, 1.57, 8.67], [-1.65, 3.11, 8.71], [0.54, 6.21, 8.71], [-0.0, 0.77, 10.08], [-2.19, 3.89, 10.08], [2.72, 5.44, 10.06], [-3.83, 3.88, 10.06], [-0.0, 3.1, 11.4], [-2.18, 1.55, 11.4], [-1.65, 3.1, 11.4], [0.53, 6.21, 11.4], [-0.0, 0.78, 12.75], [-2.18, 3.88, 12.75], [2.72, 5.43, 12.75], [-3.83, 3.88, 12.75], [-0.0, 3.1, 14.09], [-2.18, 1.55, 14.09], [-1.65, 3.1, 14.09], [0.53, 6.21, 14.09], [-0.0, 0.78, 15.43], [-2.18, 3.88, 15.43], [2.72, 5.43, 15.43], [-3.83, 3.88, 15.43], [-0.0, 3.1, 16.78], [-2.18, 1.55, 16.78], [-1.65, 3.1, 16.78], [0.53, 6.21, 16.78], [-0.0, 0.76, 18.11], [-2.2, 3.89, 18.13], [2.72, 5.44, 18.12], [-3.84, 3.87, 18.15], [-0.02, 3.11, 19.35], [-2.19, 1.57, 19.47], [-1.66, 3.11, 19.45], [0.53, 6.21, 19.47], [0.02, 0.72, 20.79], [-2.22, 3.88, 20.88], [2.74, 5.45, 20.8], [-3.84, 3.83, 20.95], [-0.2, 2.82, 21.59], [-2.17, 1.56, 22.24], [-1.58, 3.04, 22.08], [0.57, 6.0, 22.16], [-5.79, 5.55, 40.59], [-1.11, 6.04, 39.98], [-2.58, 4.75, 40.35], [-3.13, 6.98, 39.35], [-4.3, 5.05, 39.36], [-4.86, 3.03, 38.86], [-7.12, 5.05, 38.36], [-3.44, 8.08, 38.01], [-2.84, 3.96, 37.45], [-4.7, 5.92, 37.49], [0.07, 6.82, 36.95], [-2.55, 7.38, 36.66], [-1.03, 5.4, 35.89], [-3.26, 5.44, 35.8], [-4.67, 3.77, 35.7], [-5.26, 6.22, 34.99], [-6.51, 4.03, 34.81], [-2.71, 6.79, 34.22], [-2.48, 4.22, 34.16], [-3.25, 2.7, 33.63], [-4.88, 3.12, 33.05], [-6.74, 5.01, 33.02], [-1.97, 5.92, 32.53], [-4.68, 6.55, 32.23], [-3.08, 4.5, 31.55], [-5.32, 4.58, 31.41], [-2.35, 7.53, 31.26], [-0.75, 5.35, 30.57], [-4.18, 7.82, 30.39], [-4.75, 5.92, 29.8], [-4.52, 3.35, 29.74], [-0.92, 6.49, 29.21], [-2.56, 6.93, 28.69], [-2.21, 4.11, 28.57], [-3.99, 5.03, 28.15], [-6.66, 5.63, 27.89], [-5.15, 3.69, 27.04], [-3.07, 8.38, 27.08], [-4.33, 6.65, 26.96], [-2.73, 4.41, 26.08], [-4.0, 2.37, 25.98], [-7.15, 5.17, 25.47], [-2.34, 7.16, 25.37], [-3.04, 5.55, 24.75], [-4.81, 5.64, 24.59], [-4.27, 3.09, 24.05], [-6.13, 4.03, 24.06], [-1.91, 5.33, 23.47], [0.76, 5.55, 40.59], [1.07, 1.38, 39.98], [3.97, 4.75, 40.35], [-0.95, 2.32, 39.35], [2.25, 5.05, 39.36], [1.69, 3.03, 38.86], [-0.57, 5.05, 38.36], [-1.25, 3.42, 38.01], [3.71, 3.96, 37.45], [1.85, 5.92, 37.49], [-6.48, 6.82, 36.95], [-0.37, 2.72, 36.66], [-7.58, 5.4, 35.89], [-1.08, 0.79, 35.8], [1.88, 3.77, 35.7], [1.29, 6.22, 34.99], [0.04, 4.03, 34.81], [-0.53, 2.14, 34.22], [-4.66, 8.87, 34.16], [-5.43, 7.36, 33.63], [1.67, 3.12, 33.05], [-0.19, 5.01, 33.02], [0.21, 1.26, 32.53], [-2.5, 1.89, 32.23], [3.47, 4.5, 31.55], [1.23, 4.58, 31.41], [-0.17, 2.88, 31.26], [-7.3, 5.35, 30.57], [-2.0, 3.16, 30.39], [1.8, 5.92, 29.8], [2.03, 3.35, 29.74], [1.26, 1.83, 29.21], [-0.38, 2.22, 28.61], [-4.46, 8.82, 28.63], [2.47, 5.02, 28.08], [-0.18, 5.71, 27.79], [1.38, 3.53, 27.17], [-0.78, 3.61, 26.89], [-2.21, 1.97, 26.82], [3.7, 4.38, 26.15], [-6.13, 6.9, 26.04], [0.01, 5.07, 25.41], [-0.3, 2.44, 25.07], [-0.41, 0.66, 24.62], [2.4, 5.54, 23.72], [2.06, 3.11, 24.4], [0.69, 4.27, 23.75], [-3.9, 8.78, 23.53]], "relaxed_positions_A": [[-0.11, 5.27, 7.59], [-6.66, 4.05, 7.59], [-1.61, 5.41, 7.41], [-3.79, 8.56, 7.41], [-4.36, 3.09, 8.67], [-2.18, 6.23, 8.67], [-1.65, 7.77, 8.71], [-3.83, 6.21, 8.71], [-0.0, 5.43, 10.08], [-6.55, 3.89, 10.08], [-1.65, 5.44, 10.06], [-3.83, 8.53, 10.06], [-4.37, 3.1, 11.4], [-2.18, 6.21, 11.4], [-1.65, 7.76, 11.4], [-3.83, 6.21, 11.4], [-0.0, 5.43, 12.75], [-6.55, 3.88, 12.75], [-1.65, 5.43, 12.75], [-3.83, 8.54, 12.75], [-4.37, 3.1, 14.09], [-2.18, 6.21, 14.09], [-1.65, 7.76, 14.09], [-3.83, 6.21, 14.09], [-0.0, 5.43, 15.43], [-6.55, 3.88, 15.43], [-1.65, 5.43, 15.43], [-3.83, 8.54, 15.43], [-4.37, 3.1, 16.78], [-2.18, 6.21, 16.78], [-1.65, 7.76, 16.78], [-3.83, 6.21, 16.78], [-0.01, 5.45, 18.12], [-6.55, 3.87, 18.13], [-1.65, 5.44, 18.13], [-3.83, 8.53, 18.13], [-4.37, 3.11, 19.54], [-2.2, 6.2, 19.49], [-1.65, 7.76, 19.5], [-3.84, 6.19, 19.48], [-0.04, 5.41, 20.81], [-6.56, 3.87, 20.84], [-1.67, 5.43, 20.83], [-3.82, 8.56, 20.81], [-4.35, 2.84, 22.33], [-2.32, 6.14, 22.18], [-1.62, 7.76, 22.2], [-3.87, 6.34, 22.11], [-4.47, 5.27, 7.59], [2.07, 4.05, 7.59], [-5.98, 5.41, 7.41], [0.57, 3.9, 7.41], [-4.36, 7.75, 8.67], [-6.55, 6.23, 8.67], [2.72, 3.11, 8.71], [0.54, 1.55, 8.71], [-4.37, 5.43, 10.08], [2.18, 3.89, 10.08], [-6.02, 5.44, 10.06], [0.53, 3.88, 10.06], [-4.37, 7.76, 11.4], [-6.55, 6.21, 11.4], [2.72, 3.1, 11.4], [0.53, 1.55, 11.4], [-4.37, 5.43, 12.75], [2.18, 3.88, 12.75], [-6.02, 5.43, 12.75], [0.53, 3.88, 12.75], [-4.37, 7.76, 14.09], [-6.55, 6.21, 14.09], [2.72, 3.1, 14.09], [0.53, 1.55, 14.09], [-4.37, 5.43, 15.43], [2.18, 3.88, 15.43], [-6.02, 5.43, 15.43], [0.53, 3.88, 15.43], [-4.37, 7.76, 16.78], [-6.55, 6.21, 16.78], [2.72, 3.1, 16.78], [0.53, 1.55, 16.78], [-4.36, 5.43, 18.14], [2.19, 3.89, 18.1], [-6.01, 5.42, 18.12], [0.54, 3.9, 18.09], [-4.35, 7.75, 19.49], [-6.54, 6.21, 19.42], [2.72, 3.1, 19.43], [0.54, 1.56, 19.44], [-4.36, 5.45, 20.92], [2.21, 3.93, 20.75], [-6.02, 5.43, 20.84], [0.52, 3.88, 20.73], [-4.45, 7.82, 22.23], [-6.64, 6.47, 21.83], [2.67, 3.19, 22.04], [0.59, 1.65, 22.08], [-0.11, 0.61, 7.59], [-2.29, 4.05, 7.59], [2.76, 5.41, 7.41], [-3.79, 3.9, 7.41], [0.0, 3.09, 8.67], [-2.18, 1.57, 8.67], [-1.65, 3.11, 8.71], [0.54, 6.21, 8.71], [-0.0, 0.77, 10.08], [-2.19, 3.89, 10.08], [2.72, 5.44, 10.06], [-3.83, 3.88, 10.06], [-0.0, 3.1, 11.4], [-2.18, 1.55, 11.4], [-1.65, 3.1, 11.4], [0.53, 6.21, 11.4], [-0.0, 0.78, 12.75], [-2.18, 3.88, 12.75], [2.72, 5.43, 12.75], [-3.83, 3.88, 12.75], [-0.0, 3.1, 14.09], [-2.18, 1.55, 14.09], [-1.65, 3.1, 14.09], [0.53, 6.21, 14.09], [-0.0, 0.78, 15.43], [-2.18, 3.88, 15.43], [2.72, 5.43, 15.43], [-3.83, 3.88, 15.43], [-0.0, 3.1, 16.78], [-2.18, 1.55, 16.78], [-1.65, 3.1, 16.78], [0.53, 6.21, 16.78], [-0.0, 0.76, 18.12], [-2.2, 3.89, 18.13], [2.72, 5.44, 18.12], [-3.84, 3.87, 18.15], [-0.02, 3.11, 19.36], [-2.19, 1.57, 19.48], [-1.66, 3.11, 19.46], [0.53, 6.21, 19.48], [0.01, 0.72, 20.81], [-2.23, 3.88, 20.9], [2.75, 5.45, 20.81], [-3.85, 3.83, 20.97], [-0.23, 2.81, 21.58], [-2.18, 1.56, 22.25], [-1.6, 3.03, 22.1], [0.57, 5.99, 22.18], [-5.67, 5.51, 40.56], [-0.98, 6.01, 39.96], [-2.45, 4.73, 40.32], [-3.03, 6.97, 39.34], [-4.18, 5.02, 39.33], [-4.75, 3.01, 38.83], [-7.02, 5.03, 38.32], [-3.33, 8.05, 37.99], [-2.74, 3.95, 37.43], [-4.58, 5.92, 37.49], [0.17, 6.79, 36.92], [-2.45, 7.36, 36.64], [-0.92, 5.38, 35.85], [-3.16, 5.43, 35.79], [-4.58, 3.77, 35.7], [-5.15, 6.26, 35.04], [-6.4, 3.99, 34.77], [-2.65, 6.77, 34.19], [-2.41, 4.19, 34.13], [-3.16, 2.67, 33.61], [-4.81, 3.11, 33.09], [-6.65, 5.01, 33.03], [-1.9, 5.85, 32.51], [-4.62, 6.51, 32.25], [-3.01, 4.44, 31.52], [-5.26, 4.54, 31.41], [-2.29, 7.51, 31.31], [-0.68, 5.31, 30.57], [-4.12, 7.75, 30.42], [-4.68, 5.86, 29.84], [-4.47, 3.29, 29.71], [-0.85, 6.41, 29.18], [-2.5, 6.88, 28.72], [-2.16, 4.08, 28.57], [-3.95, 4.96, 28.16], [-6.64, 5.57, 27.94], [-5.1, 3.64, 27.03], [-3.04, 8.33, 27.12], [-4.31, 6.6, 27.01], [-2.69, 4.36, 26.09], [-3.95, 2.3, 25.95], [-7.11, 5.1, 25.51], [-2.33, 7.1, 25.4], [-3.03, 5.51, 24.76], [-4.8, 5.59, 24.63], [-4.25, 3.06, 24.07], [-6.12, 3.97, 24.09], [-1.92, 5.31, 23.47], [0.88, 5.51, 40.56], [1.2, 1.36, 39.96], [4.09, 4.73, 40.32], [-0.84, 2.31, 39.33], [2.38, 5.03, 39.33], [1.8, 3.01, 38.84], [-0.47, 5.04, 38.32], [-1.15, 3.4, 37.99], [3.81, 3.95, 37.44], [1.97, 5.92, 37.48], [-6.39, 6.79, 36.92], [-0.26, 2.7, 36.64], [-7.47, 5.38, 35.85], [-0.98, 0.78, 35.79], [1.97, 3.77, 35.7], [1.4, 6.25, 35.02], [0.15, 4.0, 34.77], [-0.48, 2.13, 34.19], [-4.59, 8.85, 34.14], [-5.36, 7.33, 33.63], [1.72, 3.1, 33.09], [-0.11, 5.0, 33.01], [0.28, 1.21, 32.52], [-2.43, 1.85, 32.22], [3.52, 4.45, 31.56], [1.3, 4.54, 31.39], [-0.11, 2.83, 31.27], [-7.26, 5.31, 30.61], [-1.92, 3.08, 30.34], [1.83, 5.86, 29.78], [2.06, 3.27, 29.78], [1.27, 1.78, 29.24], [-0.37, 2.19, 28.64], [-4.43, 8.77, 28.67], [2.51, 4.96, 28.05], [-0.13, 5.65, 27.76], [1.41, 3.47, 27.19], [-0.74, 3.57, 26.86], [-2.17, 1.92, 26.81], [3.74, 4.35, 26.2], [-6.1, 6.81, 26.07], [0.06, 5.0, 25.36], [-0.22, 2.39, 25.08], [-0.39, 0.62, 24.63], [2.42, 5.52, 23.74], [2.16, 3.09, 24.46], [0.78, 4.16, 23.72], [-3.87, 8.75, 23.55]], "largest_force_eV_per_A": 0.024}, "notes_on_the_results": {"warnings": ["The slab of Zr₃GeO₈ carries a field, by which its levels are put 0.19 eV higher at the interface than in its middle. The values are less sure for that.", "In the joined cell, through much of the slab of Zr₃GeO₈, some distances between neighbours have changed by about 0.3 Å beyond any strain, so it may no longer have the structure that is named.", "The film is thin, and has vacuum above it, so one under an electrode could keep more polarisation. Where the cell is wide enough, it may have lost its field by splitting into columns that are polarised in opposite directions, in a pattern that depends on the cell and can differ between the joined cell and the film alone. The comparison with measurements had nearly rigid films, and doesn't test a freed one.", "The pairs of endings were ranked with nearly rigid films, and another could come first if its film were freed too. The standard errors don't allow for that, or for a tie."]}, "run_times": ["structure search with the learned potential PET-MAD and D3 (240 atoms): 655 s on 16 vCPUs (Intel Xeon).", "r²SCAN+rVV10 potentials and edges of a bulk crystal in our DFT code, 2 runs (4 to 12 atoms): 3 to 9 s each on 16 vCPUs (AMD EPYC, Intel Xeon).", "HSE06 band edges of a bulk crystal in our DFT code, 2 runs (4 to 12 atoms): 4 to 13 s each on 16 vCPUs (AMD EPYC).", "r²SCAN+rVV10 relaxation of a slab in our DFT code, 7 runs (96 to 240 atoms): 63 to 567 s each on 16 vCPUs (AMD EPYC, Intel Xeon).", "r²SCAN+rVV10 single point of a slab in our DFT code, 7 runs (96 to 240 atoms): 28 to 163 s each on 16 vCPUs (AMD EPYC).", "r²SCAN+rVV10 single point of a slab in our DFT code, 2 runs (240 atoms): 106 to 244 s each on 16 vCPUs (AMD EPYC, Intel Xeon).", "r²SCAN+rVV10 single point of a slab in our DFT code, 3 runs (96 to 144 atoms): 57 to 63 s each on 8 vCPUs (AMD EPYC, Intel Xeon).", "potentials and band edges of a bulk crystal in our DFT code, in r²SCAN+rVV10, 2 runs (4 to 12 atoms): 3 to 9 s each on 16 vCPUs (AMD EPYC, Intel Xeon).", "r²SCAN+rVV10 relaxation of a slab in our DFT code, by its own optimiser, 2 runs (96 to 240 atoms): 70 to 219 s each on 32 vCPUs (AMD EPYC).", "HSE06 band edges of BeO, at listed points and over the zone, in our DFT code (4 atoms): 6 s on 16 vCPUs (AMD EPYC).", "HSE06 band edges of Zr₃GeO₈, at listed points and over the zone, in our DFT code (12 atoms): 20 s on 16 vCPUs (AMD EPYC)."]}